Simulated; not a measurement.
{"formula": "Zn2B2O5", "space_group": "P-1", "property": "Bader charges", "method": {"name": "r²SCAN, with Bader's analysis of the density", "program": "our DFT code", "known_error": "In our tests on over 100 crystals, our DFT code's and VASP's mean charges of an element differed by 0.01 e in the median, and by about 0.3 e at most, in perchlorates, where our DFT code's match a calculation with all the electrons."}, "notes": ["Sites are numbered by element in the order of the structure's list, and are given only where an element's atoms differ by 0.05 e or more.", "A Bader charge is not an oxidation state: in a salt it's usually smaller, and in an alloy it also counts how the atoms share the space.", "Our own script averages the atoms' charges, and gives any maximum of the density on a bond between two like atoms of a non-metal or metalloid to those atoms.", "The remaining notes are on the crystal's structure and ground state.", "The gap in r²SCAN is typically 20 to 30% too narrow, by our tests."], "structure": {"cell": {"a": 3.157, "b": 6.106, "c": 9.281, "alpha": 103.92, "beta": 90.57, "gamma": 92.78}, "sites": [["Zn", "2i", 0.2348, 0.3642, 0.0989], ["Zn", "2i", 0.2522, 0.7832, 0.6375], ["B", "2i", 0.3218, 0.3181, 0.6441], ["B", "2i", 0.3172, 0.8797, 0.1695], ["O", "2i", 0.1805, 0.0886, 0.1791], ["O", "2i", 0.2483, 0.275, 0.4961], ["O", "2i", 0.2621, 0.6946, 0.0534], ["O", "2i", 0.2757, 0.5235, 0.7395], ["O", "2i", 0.4657, 0.1392, 0.6996]], "relaxed_in": "r²SCAN", "starting_structure": "a guess, made by putting other elements into another crystal's structure, and relaxing or resizing it with learned potentials"}, "values": {"mean_charges_e": {"Zn": 1.42, "B": 2.42, "O": -1.54}, "charges_of_unlike_sites_e": {"O1": -1.53, "O2": -1.51, "O3": -1.51, "O4": -1.51, "O5": -1.63}, "mean_basin_volumes_Å3": {"Zn": 9.0, "B": 1.5, "O": 13.2}}, "ground_state": {"method": "r²SCAN", "program": "our DFT code", "energy_above_hull_meV_per_atom": 53, "magnetic_order": "none"}, "run_times": {"this_property": ["Our DFT code, r²SCAN single point with Bader charges (18 atoms, 240 k-points): 18 s on 16 vCPUs (AMD EPYC)."]}}